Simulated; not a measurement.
{"formula": "Zr4Rh3Pd", "space_group": "Pm", "property": "orbital make-up of the electronic states", "method": {"name": "r²SCAN, with Löwdin's projections of the states", "program": "our DFT code", "known_error": "In our tests on 61 crystals, our DFT code and VASP agreed within 0.05 eV on a centre and 1 point on a share nine times in ten, but another choice of orbitals often changes a share by 10 to 60% of itself, and typically moves a centre by 0.1 eV, or by 0.3 for an early metal's d and 0.7 for a metal's p."}, "notes": ["Our DFT code projects the states on free atoms' orbitals, made orthogonal by Löwdin's method, and our own script averages over energy, so counts and shares are approximate.", "A shell's centre is the mean energy of the middle 80% of its filled states, over all its element's atoms, and its marks are the means around their 10% and 90% points. Its count includes its share of the bonds, so a formally empty shell has one too.", "Energies are from the Fermi level, and states are counted down to −12 eV, or −17 for Zr 4d. A shell may have gaps between its marks, so its centre is a mean and needn't be a level. Weight in a distant band can pull a mark far out, and the centre too.", "Densities of states are of both spins, and are converged to about 5%, except beside narrow peaks and in dips. Those at the Fermi level are averaged over about 0.1 eV, so beside a steep edge they take in its tail.", "The rest of the states lies in shells that aren't named, such as most elements' outer s, or in no orbital, as between the atoms. Most metals' empty p shells aren't projected on, so their neighbours' counts and shares take in part of that weight."], "structure": {"cell": {"a": 5.339, "b": 4.438, "c": 6.183, "beta": 90.21}, "sites": [["Zr", "1a", 0, 0, 0], ["Zr", "1a", 0.22, 0, 0.5126], ["Zr", "1b", 0.5014, 0.5, 0.1531], ["Zr", "1b", 0.714, 0.5, 0.6571], ["Rh", "1a", 0.5296, 0, 0.8819], ["Rh", "1a", 0.6901, 0, 0.3753], ["Rh", "1b", 0.1926, 0.5, 0.785], ["Pd", "1b", 0.0172, 0.5, 0.286]], "relaxed_in": "r²SCAN", "starting_structure": "a guess, made by putting other elements into another crystal's structure, and relaxing or resizing it with learned potentials"}, "values": {"filled_shells": {"Zr 4d": {"electrons_per_atom": 2.9, "centre_eV": -2.58, "lower_mark_eV": -4.7, "upper_mark_eV": -0.4}, "Rh 4d": {"electrons_per_atom": 8.3, "centre_eV": -3.04, "lower_mark_eV": -4.4, "upper_mark_eV": -1.7}, "Pd 4d": {"electrons_per_atom": 9.2, "centre_eV": -4.1, "lower_mark_eV": -4.9, "upper_mark_eV": -2.4}}, "states_at_the_fermi_level_per_eV_per_atom": 0.81, "mean_states_per_eV_per_atom_in_ranges_from_the_fermi_level": {"−1.5 to 0 eV": 0.57, "−0.3 to 0 eV": 0.54, "0 to 0.3 eV": 0.86, "0 to 1.5 eV": 0.81}, "shares_at_the_fermi_level_percent": {"Zr 4d": 66, "Rh 4d": 14, "Pd 4d": 3, "the rest": 18}, "states_at_the_fermi_level_per_eV_per_atom_of_its_element": {"Zr 4d": 1.07, "Rh 4d": 0.3, "Pd 4d": 0.18}}, "ground_state": {"method": "r²SCAN", "program": "our DFT code", "energy_above_hull_meV_per_atom": 1, "magnetic_order": "none"}, "notes_on_the_results": {"notes": ["Within 1.5 eV of the Fermi level the density of states, per eV and atom and averaged over about 0.1 eV, is highest (1.27) at the upper end of that range. Within 1.5 eV of the Fermi level it is lowest (0.43) at −0.20 eV."]}, "run_times": {"this_property": ["Our DFT code, r²SCAN single point with density of states (8 atoms, 336 k-points, 1,980-point k-mesh for the density of states): 50 s on 16 vCPUs (AMD EPYC)."]}}